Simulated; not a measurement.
{"title": "Ordered monolayers of R–OH (R = 1H,1H,2H,2H-perfluorodecyl) on bare anatase TiO₂(101)", "method": "Plane-wave PAW DFT in VASP 6.6.1, at 0 K with no vibrations. rev-vdW-DF2 relaxed the structures, and r²SCAN+rVV10, optB88-vdW and BEEF-vdW are single points on those. The three vdW-DFs use VASP's recommended PAW datasets at 500 eV, and r²SCAN+rVV10 harder ones at 600 eV. The single points have real-space projectors, a dipole correction and on a metal a finer mesh of k-points than the relaxations. Smearing is Gaussian, of 0.15 eV on a metal and otherwise 0.03, and energies are extrapolated to none. At each density, rigid molecules with extended chains were packed from random starts, the learned potential PET-MAD-S with D3 relaxed and varied the best of those, and DFT relaxed the lowest few. The free molecule is the lowest of up to four conformers, with its chain extended. A second search on the potential began from the lowest arrangements of the heads and their protons that it had found with ethyl tails.", "known_errors": "This kind of calculation missed our marks against measured monolayers, each of which was compared at its measured density, or else at the one with the lowest energy per molecule. For 33 layers the change of work function was off by 0.5 to 0.6 eV (69 to 87%, by the functional), mostly too negative, which is about as poor as guessing one value. Only 8 of those were measured from a clean face, and there rev-vdW-DF2 was off by 0.4 eV (56%). The tilts of 22 were off by 23° (109%), mostly too large. The thicknesses of 13 were off by 18%, and the densities of 18 by 19%, both mostly too small. The energies are unchecked. A second, harder search of 55 random layers found a packing over 0.1 eV lower for 3 of them, by up to 0.3 eV (16%). It moved their changes of work function, which depend strongly on the packing, by about 0.14 eV (12%) on average, and by up to 1.6 eV. Finer k-points moved 16 layers' energies by at most 0.02 eV (0.3% on average). The layer is a perfect crystal with at most three molecules in its cell, on a flat face. So small a cell can space the heads unevenly, which overstates a layer's crowding. A real layer has disordered chains, domains and pinholes, and may rebuild the face, as thiolates do on Cu, Ag and Au by binding adatoms. The search started from the stated form of the head, with acidic protons free to move, so another form may be lower. No barrier to forming the layer, or to its falling apart, was calculated. The energies leave out the entropy that a gas loses on binding, and any solvent, so they don't by themselves say which density forms. ", "face": {"name": "bare anatase TiO₂(101)", "made": "The slab was cut from the bulk crystal, with 4 corrugated layers, of which the lowest is held. Its back is bare and relaxed. It keeps the lattice constants of r²SCAN+rVV10, and was relaxed again in each layer's own cell."}, "molecule": {"formula": "C₁₀H₅F₁₇O", "smiles": "OCCC(F)(F)C(F)(F)C(F)(F)C(F)(F)C(F)(F)C(F)(F)C(F)(F)C(F)(F)F", "R": "1H,1H,2H,2H-perfluorodecyl"}, "equation": "R–OH → RO* + H*", "notation": "* marks what is on the face, and a negative energy is downhill from the clean face and the gas. The H* is on one of the face's anions. A tilt is from the face's normal, and the thickness runs from the clean face's highest atom to each molecule's highest, both other than H, and is averaged over the cell's molecules. The change of work function is that of the vacuum level over the face, against that under the slab. It leaves out band bending.", "layers": [{"molecules_per_nm²": 3.45, "area_per_molecule_Å²": 29.0, "molecules_in_the_cell": 2, "k_points": "2×3", "energy_of_the_equation_per_molecule_eV": {"rev-vdW-DF2": -1.61, "r²SCAN+rVV10": -1.87, "optB88-vdW": -2.17, "BEEF-vdW": -1.64}, "energy_per_area_in_rev-vdW-DF2_eV_per_nm²": -5.6, "change_of_work_function_eV": {"rev-vdW-DF2": -0.83, "r²SCAN+rVV10": -0.84, "optB88-vdW": -0.84, "BEEF-vdW": -0.8}, "tilt_of_each_tail_degrees": [30, 31], "thickness_Å": 13.3, "gauche_bonds_within_the_cell's_tails": 0, "each_molecule's_bonds_to_the_face_Å": ["O–Ti 2.31", "O–Ti 2.21"], "packings_relaxed_with_the_potential": 445, "DFT's_other_packings_above_it_eV_per_molecule": [0.1, 0.13], "doubts": ["Some of these results are doubtful; see the notes after them."], "notes_on_the_results": {"doubts": ["Protons moved as it relaxed. In each cell the molecules have given none to the face, where by the equation they give 2. The values are of the relaxed structure."]}}, {"molecules_per_nm²": 2.58, "area_per_molecule_Å²": 38.7, "molecules_in_the_cell": 1, "k_points": "3×3", "energy_of_the_equation_per_molecule_eV": {"rev-vdW-DF2": -1.66, "r²SCAN+rVV10": -1.96, "optB88-vdW": -2.25, "BEEF-vdW": -1.57}, "energy_per_area_in_rev-vdW-DF2_eV_per_nm²": -4.3, "change_of_work_function_eV": {"rev-vdW-DF2": -0.93, "r²SCAN+rVV10": -0.94, "optB88-vdW": -0.94, "BEEF-vdW": -0.92}, "tilt_of_each_tail_degrees": [52], "thickness_Å": 10.1, "gauche_bonds_within_the_cell's_tails": 0, "each_molecule's_bonds_to_the_face_Å": ["O–Ti 2.25"], "packings_relaxed_with_the_potential": 215, "DFT's_other_packings_above_it_eV_per_molecule": [0.02, 0.06], "doubts": ["Some of these results are doubtful; see the notes after them."], "notes_on_the_results": {"doubts": ["Protons moved as it relaxed. In each cell the molecules have given none to the face, where by the equation they give 1. The values are of the relaxed structure."]}}, {"molecules_per_nm²": 2.07, "area_per_molecule_Å²": 48.4, "molecules_in_the_cell": 2, "k_points": "2×2", "energy_of_the_equation_per_molecule_eV": {"rev-vdW-DF2": -1.54, "r²SCAN+rVV10": -1.84, "optB88-vdW": -2.09, "BEEF-vdW": -1.39}, "energy_per_area_in_rev-vdW-DF2_eV_per_nm²": -3.2, "change_of_work_function_eV": {"rev-vdW-DF2": -0.74, "r²SCAN+rVV10": -0.69, "optB88-vdW": -0.74, "BEEF-vdW": -0.69}, "tilt_of_each_tail_degrees": [55, 66], "thickness_Å": 8.7, "gauche_bonds_within_the_cell's_tails": 0, "each_molecule's_bonds_to_the_face_Å": ["O–Ti 1.81", "O–Ti 1.82"], "packings_relaxed_with_the_potential": 440, "DFT's_other_packings_above_it_eV_per_molecule": [0.02, 0.03]}], "between_the_densities": {"molecules_per_nm²_with_the_lowest_energy_per_molecule": {"rev-vdW-DF2": 2.58, "r²SCAN+rVV10": 2.58, "optB88-vdW": 2.58, "BEEF-vdW": 3.45}, "one_density_is_within_0.05_eV_of_the_lowest_in_every_method": false, "energy_of_each_added_molecule_eV": {"from 2.07 to 2.58 per nm²": {"rev-vdW-DF2": -2.1, "r²SCAN+rVV10": -2.4, "optB88-vdW": -2.9, "BEEF-vdW": -2.3}, "from 2.58 to 3.45 per nm²": {"rev-vdW-DF2": -1.5, "r²SCAN+rVV10": -1.6, "optB88-vdW": -2.0, "BEEF-vdW": -1.8}}, "note": "An added molecule's energy is a small difference between two layers, which magnifies their errors several times."}, "structure_of_one_layer": {"molecules_per_nm²": 3.45, "cell_Å": [[-9.438, 5.124, 0.0], [-1.888, -5.124, 0.0], [0.0, 0.0, 48.0]], "atoms_Å": ["O -1.89 -3.60 1.00 held", "Ti -1.89 -2.00 1.88 held", "O -9.44 3.63 1.66 held", "O -1.89 -0.04 2.40 held", "Ti -1.89 -4.78 2.41 held", "O -1.89 -2.95 3.38 held", "O -9.44 5.03 4.47", "Ti -1.89 -3.46 5.34", "O -9.44 2.07 5.39", "O -1.89 -1.56 5.98", "Ti -9.44 3.95 6.04", "O -1.89 -4.51 6.89", "O -9.43 3.53 8.01", "Ti -1.88 -4.92 8.86", "O -9.44 0.58 8.92", "O -1.88 -3.04 9.50", "Ti -9.43 2.49 9.57", "O -9.43 4.25 10.43", "O -9.44 2.01 11.53", "Ti -9.45 3.86 12.49", "O -1.88 -0.87 12.44", "O -1.88 -4.56 13.31", "Ti -9.44 1.07 13.04", "O -9.45 2.68 13.94", "O -3.78 1.53 1.00 held", "Ti -5.66 -2.00 1.88 held", "O -3.78 -1.50 1.66 held", "O -5.66 -0.04 2.40 held", "Ti -3.78 0.34 2.41 held", "O -5.66 -2.95 3.38 held", "O -3.78 -0.09 4.47", "Ti -3.78 1.66 5.33", "O -3.78 -3.06 5.39", "O -5.67 -1.56 5.97", "Ti -3.78 -1.19 6.04", "O -3.78 0.62 6.89", "O -3.79 -1.61 8.01", "Ti -3.78 0.20 8.84", "O -1.89 0.58 8.92", "O -5.67 -3.06 9.55", "Ti -3.78 -2.66 9.58", "O -3.78 -0.88 10.40", "O -3.71 -3.11 11.55", "Ti -3.76 -1.25 12.37", "O -5.68 -0.88 12.42", "O -3.77 0.60 13.11", "Ti -1.89 1.10 13.14", "O -3.86 -2.33 13.92", "O -7.55 1.53 1.00 held", "Ti -7.55 3.12 1.88 held", "O -7.55 -1.50 1.66 held", "O -9.44 -0.04 2.40 held", "Ti -7.55 0.34 2.41 held", "O -7.55 2.17 3.38 held", "O -7.55 -0.09 4.48", "Ti -7.55 1.65 5.34", "O -5.66 2.06 5.40", "O -7.55 3.56 5.98", "Ti -7.55 -1.18 6.05", "O -7.55 0.61 6.89", "O -7.54 -1.60 8.03", "Ti -7.55 0.18 8.87", "O -5.66 0.58 8.93", "O -7.55 2.08 9.51", "Ti -5.67 2.48 9.62", "O -7.57 -0.88 10.44", "O -5.72 2.01 11.58", "Ti -7.54 -1.29 12.48", "O -9.44 -0.89 12.49", "O -7.57 0.55 13.31", "Ti -5.67 1.05 13.14", "O -5.61 2.70 13.97", "O -5.40 -0.09 15.13", "C -6.42 -0.01 16.15", "C -5.83 0.43 17.49", "C -5.05 -0.66 18.20", "F -3.96 -1.09 17.44", "F -5.84 -1.77 18.39", "C -4.50 -0.19 19.59", "F -5.53 0.45 20.23", "F -3.50 0.72 19.34", "C -3.94 -1.29 20.54", "F -4.97 -2.09 20.94", "F -3.04 -2.04 19.84", "C -3.24 -0.73 21.83", "F -2.06 -0.13 21.48", "F -4.06 0.21 22.39", "C -2.93 -1.82 22.92", "F -4.10 -2.25 23.47", "F -2.31 -2.87 22.31", "C -2.00 -1.30 24.08", "F -0.72 -1.21 23.61", "F -2.41 -0.05 24.46", "C -2.01 -2.23 25.34", "F -1.87 -3.52 24.94", "F -3.20 -2.08 25.99", "C -0.87 -1.94 26.38", "F -1.08 -2.70 27.47", "F 0.34 -2.25 25.87", "F -0.88 -0.63 26.74", "H -7.14 0.75 15.83", "H -6.95 -0.98 16.22", "H -6.64 0.74 18.15", "H -5.16 1.30 17.33", "O -3.96 -4.88 15.17", "C -3.13 -4.40 16.25", "C -2.42 -5.58 16.92", "C -1.32 -5.07 17.83", "F -1.68 -3.87 18.41", "F -0.17 -4.81 17.10", "C -0.93 -6.04 19.00", "F -0.20 -7.08 18.46", "F -2.08 -6.56 19.52", "C -0.13 -5.39 20.17", "F 0.92 -4.67 19.65", "F -0.96 -4.53 20.82", "C 0.45 -6.41 21.21", "F -0.52 -7.32 21.52", "F 1.50 -7.05 20.61", "C 0.95 -5.76 22.56", "F 1.93 -4.86 22.25", "F -0.09 -5.11 23.15", "C 1.53 -6.79 23.60", "F 0.52 -7.60 24.02", "F 2.48 -7.55 22.99", "C 2.18 -6.12 24.86", "F 1.34 -5.17 25.37", "F 3.35 -5.52 24.49", "C 2.51 -7.12 26.02", "F 3.25 -6.48 26.94", "F 1.38 -7.57 26.60", "F 3.21 -8.18 25.56", "H -2.41 -3.71 15.80", "H -3.74 -3.83 16.97", "H -1.98 -6.24 16.16", "H -3.14 -6.17 17.51", "H -4.86 -5.12 15.47", "H -5.18 -1.02 14.90"]}, "run_times": ["rev-vdW-DF2 relaxation of a molecule in VASP, with the learned potential PET-MAD-S choosing the steps, 2 runs (33 atoms): 599 to 876 s each on 32 vCPUs (AMD EPYC).", "single points of a molecule in VASP, in rev-vdW-DF2, optB88-vdW, BEEF-vdW (33 atoms): 692 s on 32 vCPUs (AMD EPYC).", "single points of a molecule in VASP, in r²SCAN+rVV10 (33 atoms): 335 s on 32 vCPUs (AMD EPYC).", "search over packings with the learned potential PET-MAD-S and D3, 12 runs (90 to 186 atoms): 581 to 2,654 s each on 32 vCPUs (AMD EPYC, Intel Xeon).", "rev-vdW-DF2 relaxation in VASP, with the learned potential PET-MAD-S choosing the steps, 15 runs (72 to 186 atoms): 538 to 6,443 s each on 32 vCPUs (AMD EPYC, Intel Xeon).", "single points in VASP, in rev-vdW-DF2, optB88-vdW, BEEF-vdW, 5 runs (72 to 186 atoms): 797 to 4,611 s each on 32 vCPUs (AMD EPYC, Intel Xeon).", "single points in VASP, in r²SCAN+rVV10, 6 runs (48 to 186 atoms): 847 to 4,416 s each on 32 vCPUs (AMD EPYC).", "single points in VASP, in rev-vdW-DF2, with spin, 3 runs (81 to 186 atoms): 876 to 2,767 s each on 32 vCPUs (AMD EPYC, Intel Xeon).", "search over packings with the learned potential PET-MAD-S and D3, 6 runs (57 to 81 atoms): 183 to 834 s each on 16 vCPUs (AMD EPYC, Intel Xeon).", "rev-vdW-DF2 relaxation in VASP, with the learned potential PET-MAD-S choosing the steps, 2 runs (48 atoms): 972 to 5,595 s each on 16 vCPUs (AMD EPYC).", "single points in VASP, in rev-vdW-DF2, optB88-vdW, BEEF-vdW (48 atoms): 981 s on 16 vCPUs (AMD EPYC)."]}